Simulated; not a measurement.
{"series": "Adsorption of oxidants on Si(100)-(2×1), with one H on each dimer atom", "what_changes": "the oxidant", "about": "These values are gathered from the members' own records, and the series may have further members that aren't given here. A pair of members is compared in the methods that have both. The methods disagree on it if two put it in opposite orders, each by more than any stated margin, and it's otherwise too close to tell if one is within that margin. Signs are counted likewise. A percentage is null where the mean size is within the margin. Agreement between methods doesn't show that they're right.", "quantities": [{"quantity": "adsorption energy, in eV", "methods_and_checks": ["Plane-wave PAW DFT, with one adsorbate in a periodic slab's cell. A learned potential proposed the poses, r²SCAN+rVV10 relaxed the best, and the other functionals took its lowest structure, which they relaxed again on metals and left as it was elsewhere, so another form may be lower in them. Each value is for the lowest structure found in which the adsorbate stays whole, counted from the clean slab and the free adsorbate, and is negative for binding. A member that reacted in every start, or in effect in its lowest structure, is missing. Reactions weren't searched for and no barrier was calculated, so a member with no remark on a lower product may be only metastable too. Members can also differ in their cell, as each one's coverage shows, and unlike surfaces in their slab's thickness and in how fully they're ended."], "members": [{"member": "H2O", "note": "0.8 per nm²; no bond to the surface; its class is unchecked against measurements", "r²SCAN+rVV10": -0.25, "rev-vdW-DF2": -0.21, "RPBE-D3": -0.18, "HSE06-D3": -0.23, "ωB97M-V": -0.26}, {"member": "H2O2", "note": "0.8 per nm²; no bond to the surface; the search also met a lower product of a reaction, at -5.41 eV in r²SCAN+rVV10; its class is unchecked against measurements", "r²SCAN+rVV10": -0.31, "rev-vdW-DF2": -0.27, "RPBE-D3": -0.21, "HSE06-D3": -0.27, "ωB97M-V": -0.3}, {"member": "N2O", "note": "0.8 per nm²; no bond to the surface; the search also met a lower product of a reaction, at -4.52 eV in r²SCAN+rVV10; its class is unchecked against measurements", "r²SCAN+rVV10": -0.18, "rev-vdW-DF2": -0.15, "RPBE-D3": -0.14, "HSE06-D3": -0.18, "ωB97M-V": -0.22}, {"member": "CO2", "note": "0.8 per nm²; no bond to the surface; the search also met a lower product of a reaction, at -0.34 eV in r²SCAN+rVV10; its class is unchecked against measurements", "r²SCAN+rVV10": -0.18, "rev-vdW-DF2": -0.15, "RPBE-D3": -0.14, "HSE06-D3": -0.19, "ωB97M-V": -0.2}], "agreement": {"margin": 0.05, "all methods": {"on_each_member's_sign": {"agree": 4, "disagree": 0}, "on_each_pair's_order": {"agree": 2, "disagree": 0, "too_close_to_tell": 4}}, "rev-vdW-DF2 against r²SCAN+rVV10": {"on_each_member's_sign": {"agree": 4, "disagree": 0}, "on_each_pair's_order": {"agree": 5, "disagree": 0, "too_close_to_tell": 1}, "mean_difference": 0.035, "mean_absolute_difference_as_percent_of_the_mean_size": 15.2, "mean_absolute_difference_in_changes_between_members_as_percent_of_their_mean_size": 8.7}, "RPBE-D3 against r²SCAN+rVV10": {"on_each_member's_sign": {"agree": 4, "disagree": 0}, "on_each_pair's_order": {"agree": 2, "disagree": 0, "too_close_to_tell": 4}, "mean_difference": 0.0625, "mean_absolute_difference_as_percent_of_the_mean_size": 27.2, "mean_absolute_difference_in_changes_between_members_as_percent_of_their_mean_size": 45.7}, "HSE06-D3 against r²SCAN+rVV10": {"on_each_member's_sign": {"agree": 4, "disagree": 0}, "on_each_pair's_order": {"agree": 2, "disagree": 0, "too_close_to_tell": 4}, "mean_difference": 0.0125, "mean_absolute_difference_as_percent_of_the_mean_size": 7.6, "mean_absolute_difference_in_changes_between_members_as_percent_of_their_mean_size": 37.0}, "ωB97M-V against r²SCAN+rVV10": {"on_each_member's_sign": {"agree": 4, "disagree": 0}, "on_each_pair's_order": {"agree": 3, "disagree": 0, "too_close_to_tell": 3}, "mean_difference": -0.015, "mean_absolute_difference_as_percent_of_the_mean_size": 8.7, "mean_absolute_difference_in_changes_between_members_as_percent_of_their_mean_size": 34.8}}}]}